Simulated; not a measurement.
{"property": "the binding of an adsorbed atom to a step, and its effect on the step's energy", "crystal": "hcp Ru", "terrace": "(0001)", "step": "the B step (close-packed, with a triangular microfacet)", "guest": "B", "series": ["Adsorbed atoms at the B step (close-packed, with a triangular microfacet) on Ru(0001), by the guest", "B adsorbed at steps, by the surface and its step"], "method": "Plane-wave PAW DFT in VASP 6.6.1, in r²SCAN+rVV10, PBEsol and RPBE, with the datasets B and Ru (made for PBE), a cutoff of 400 eV and 0.3 eV of first-order Methfessel–Paxton smearing, from which the energies are extrapolated to none. In rVV10, b is 11.95. PBEsol relaxed the atoms, keeping their symmetry, until no force passed 0.019 eV/Å, with rough real-space projectors and 5 k-points in the whole zone. Each method's energy is a single point on that structure, stretched to the method's own bulk lattice, on 9 k-points in PBEsol and as dense a mesh in the others. The runs have no spin. There is no spin–orbit, zero-point or thermal term. No reconstruction was tried, though some real faces and edges have one. The slab is a (01-19) vicinal face of 138 atoms, about 5 layers thick with its lowest 69 atoms held, whose terraces are 10.5 Å wide on average, between A and B steps in turn. It has one guest in each 8.1 Å along the steps. All sites share that cell and k-mesh, and the single points have a dipole correction.", "definitions": "The guest was relaxed from 4 hollow, bridge and top sites in the terrace's middle, and from 7 at the step: the hollows beside its edge or its foot, which is the lower terrace's first bare row, and the edge's bridges and tops. Of those starts, 3 were stopped after at most 15 steps, while still moving and over 0.5 eV above the lowest at the same place. Starts that ended alike are listed once, and one that slid to a repeat of a terrace's site nearer to a step is left out, though it can lie lower. Up to three sites at each place, within 0.15 eV of its lowest, then had each method's single point. No vibrations were calculated, so some sites may be saddles. Sites under the surface, at kinks or in place of a host's atom weren't tried, and may lie lower. The binding is the lowest energy in the terrace's middle less the lowest at the step, so a positive one means that the guest gathers at steps. The ratio of occupancies is the Boltzmann factor of that alone, for dilute guests in equilibrium. The change in the step's energy is for moving one guest from the terraces to each 8.1 Å of step. Distances are PBEsol's, with the edge and the terrace's plane taken at the unrelaxed sites, and neighbours' coordinates are along the step, across it towards the lower terrace, and up from the terrace. A change in the work function is from the clean slab's, is converged only to about 0.04 eV, and is left out where a run's density hadn't settled enough for that.", "known_errors": "This method missed our check against 30 observations of whether a guest gathers at steps, which asked it to beat always guessing steps. The sign of r²SCAN+rVV10's binding was right in 27 of the 29 that it was run on, and PBEsol's and RPBE's in 28 of 30, exactly as many as by that guess. Every wrong sign was that of a binding within about 0.06 eV of zero, and r²SCAN+rVV10's for Fe in Pt compared unlike magnetic states. The test is weak: only two of the observed guests stay on terraces, several were seen as rows and not as single atoms, and it doesn't test the binding's size. Those counts are for our usual k-mesh. On a denser one, r²SCAN+rVV10's binding of S on Cu(100) goes from just under zero to 0.02 eV, which makes that sign wrong too. The cell's size is the largest numerical error that we found. In PBEsol tests of guests on Cu, Mo and Ru, terraces about 1.5 times as wide moved the binding by 0.01 to 0.12 eV, which is 5 to 40% of those over 0.1 eV. From five to seven layers, that of Cu in Mo ranged from 0.30 to 0.35 eV. From five to eight, that of In in Cu fell from 0.13 to 0.09 eV, though on a denser k-mesh only from 0.11 to 0.10. Denser meshes moved four guests' bindings by at most 0.02 eV (17%), but that of S on a thinner slab of Cu(100) from 0.03 to 0.06 eV. For 40 guests on Cu and Ag that we chose for their sensitivity to the mesh, one 1.4 times as dense each way as our usual one moved the bindings by a median of 0.03 eV and by at most 0.05 eV, and those over 0.1 eV by 4 to 30%. On Al, a mesh 1.7 times as dense each way as our usual one moved them by up to 0.05 eV, which took that of Ag from 0.25 to 0.20 eV (20%). Relaxing in each method moved those of In and O on Cu, which have no spin, by under 0.01 eV (5%). In r²SCAN+rVV10 it lowered that of Mo in Cu, whose moment differs between methods, by 0.03 eV (19%). Randomly moved starts found no lower site in four cases.", "binding_to_the_step_eV": {"r²SCAN+rVV10": 0.23, "PBEsol": 0.3, "RPBE": 0.23}, "agreement": "The methods agree on its sign, and their range is 27% of their mean.", "lowest_at_the_step": {"r²SCAN+rVV10": "site 3", "PBEsol": "site 3, or site 4, within 0.05 eV", "RPBE": "site 3"}, "check_of_the_k_mesh": "On the relaxations' mesh, which is about 1.5 times as coarse each way, PBEsol's binding changes by -14 meV (5%), and its energies relative to the terrace by up to 14 meV. The values' own mesh usually errs by much less.", "log10_of_the_ratio_of_the_best_step_site's_occupancy_to_the_best_terrace_site's": {"25 °C": {"r²SCAN+rVV10": 3.9, "PBEsol": 5.0, "RPBE": 3.9}, "200 °C": {"r²SCAN+rVV10": 2.4, "PBEsol": 3.2, "RPBE": 2.4}, "400 °C": {"r²SCAN+rVV10": 1.7, "PBEsol": 2.2, "RPBE": 1.7}}, "change_in_the_step's_energy_at_this_coverage_meV_per_ang": {"r²SCAN+rVV10": -28, "PBEsol": -37, "RPBE": -28}, "clean_A_and_B_steps_mean_energy_from_thicker_slabs_meV_per_ang": {"r²SCAN+rVV10": 229, "PBEsol": 230, "RPBE": 187}, "sites": [{"site": 1, "place": "on the terrace, in an hcp hollow", "nearest_atoms": "3 Ru of the terrace at 2.01 Å", "above_the_terrace's_plane_ang": 1.14, "energy_relative_to_the_lowest_on_the_terrace_eV": {"r²SCAN+rVV10": 0.0, "PBEsol": 0.0, "RPBE": 0.0}, "neighbours_from_the_guest_ang": ["Ru 1.42 0.83 -1.15", "Ru -1.42 0.83 -1.15", "Ru 0.00 -1.66 -1.13", "Ru 0.00 0.00 -3.22"]}, {"site": 2, "place": "on the terrace, in an fcc hollow", "nearest_atoms": "3 Ru of the terrace at 2.02 to 2.03 Å", "above_the_terrace's_plane_ang": 1.21, "energy_above_this_place's_lowest_in_the_relaxations_eV": {"PBEsol": 0.51}}, {"site": 3, "place": "at the step", "nearest_atoms": "1 Ru of the edge at 2.01 Å, 1 Ru of the terrace at 2.01 Å and 2 Ru of the foot at 2.22 Å", "beyond_the_edge_ang": 1.77, "above_the_edge_ang": -0.65, "energy_relative_to_the_lowest_on_the_terrace_eV": {"r²SCAN+rVV10": -0.23, "PBEsol": -0.3, "RPBE": -0.23}, "neighbours_from_the_guest_ang": ["Ru 0.00 -1.91 0.64", "Ru 0.00 1.39 -1.46", "Ru -1.36 -0.97 -1.45", "Ru 1.36 -0.97 -1.45"]}, {"site": 4, "place": "at the step, in an hcp hollow", "nearest_atoms": "1 Ru of the foot at 2.01 Å and 2 Ru of the terrace at 2.19 Å", "beyond_the_edge_ang": 2.02, "above_the_edge_ang": -0.73, "energy_relative_to_the_lowest_on_the_terrace_eV": {"r²SCAN+rVV10": -0.16, "PBEsol": -0.27, "RPBE": -0.13}}, {"site": 5, "place": "at the step, in an hcp hollow", "nearest_atoms": "1 Ru of the edge at 2.00 Å and 2 Ru of the terrace at 2.02 Å", "beyond_the_edge_ang": -1.55, "above_the_edge_ang": 1.14, "energy_above_this_place's_lowest_in_the_relaxations_eV": {"PBEsol": 0.5}}, {"site": 6, "place": "at the step, in an fcc hollow", "nearest_atoms": "2 Ru of the edge at 2.00 Å and 1 Ru of the terrace at 2.07 Å", "beyond_the_edge_ang": -0.69, "above_the_edge_ang": 1.18, "energy_above_this_place's_lowest_in_the_relaxations_eV": {"PBEsol": 0.77}}], "clean_slab_in_PBEsol": {"work_function_eV": 4.86, "atom_of_the_terrace": {"neighbours_within_3.1_ang": 9, "filled_d_states'_centre_relative_to_the_Fermi_level_eV": -2.71}, "atom_of_the_foot": {"neighbours_within_3.1_ang": 11, "filled_d_states'_centre_relative_to_the_Fermi_level_eV": -3.09}, "atom_of_the_edge": {"neighbours_within_3.1_ang": 7, "filled_d_states'_centre_relative_to_the_Fermi_level_eV": -2.6}}, "bulk_lattices_ang": {"r²SCAN+rVV10": {"a": 2.701, "c": 4.253}, "PBEsol": {"a": 2.687, "c": 4.235}, "RPBE": {"a": 2.728, "c": 4.299}}, "run_times": ["r²SCAN+rVV10 fit of a bulk lattice, in VASP (2 atoms): 517 s on 16 vCPUs (AMD EPYC).", "PBEsol fit of a bulk lattice, in VASP (2 atoms): 189 s on 16 vCPUs (AMD EPYC).", "RPBE fit of a bulk lattice, in VASP (2 atoms): 158 s on 16 vCPUs (AMD EPYC).", "PBEsol relaxation of a slab, in VASP, 14 runs (46 to 139 atoms): 730 to 6,852 s each on 32 vCPUs (AMD EPYC, Intel Xeon).", "PBEsol relaxation of a slab, in VASP, which ended unfinished, 9 runs (139 atoms): 3,202 to 5,350 s each on 32 vCPUs (AMD EPYC, Intel Xeon).", "PBEsol single point of a slab, in VASP, 6 runs (138 to 139 atoms): 1,288 to 4,815 s each on 32 vCPUs (AMD EPYC).", "r²SCAN+rVV10 single point of a slab, in VASP, 4 runs (139 atoms): 2,796 to 3,369 s each on 32 vCPUs (AMD EPYC, Intel Xeon).", "RPBE single point of a slab, in VASP, 4 runs (139 atoms): 1,597 to 2,568 s each on 32 vCPUs (AMD EPYC)."]}